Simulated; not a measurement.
{"series": "added HCl, on α-quartz SiO₂(10-10) with 7.6 vicinal silanols per nm²", "what_changes": "the coverage", "about": "These values are gathered from the members' own records, and the series may have further members that aren't given here. A pair of members is compared in the methods that have both. The methods disagree on it if two put it in opposite orders, each by more than any stated margin, and it's otherwise too close to tell if one is within that margin. Signs are counted likewise. A percentage is null where the mean size is within the margin. Agreement between methods doesn't show that they're right.", "quantities": [{"quantity": "the mean energy of HCl(g) → HCl(surface, split or whole), in eV", "methods_and_checks": ["r²SCAN+rVV10, on the lowest structures that a search on learned potentials and DFT's relaxations found. A mean or a change counts from the starting surface. RPBE, rev-vdW-DF2 and HSE06 are single points on the r²SCAN+rVV10 structures and lattice, and of those only rev-vdW-DF2 has dispersion. The cell keeps the untreated lattice, so a modified layer can be strained. Energies have no zero-point, thermal or spin–orbit terms, and none is a barrier. These values haven't been checked against measurements."], "members": [{"member": "0.8 per nm², or 1/5 for each (1×1) cell of the unreconstructed face", "note": "The added atoms lie on the surface, and break none of its back bonds. Still whole: 1 of the 1 HCl.", "r²SCAN+rVV10": -0.4, "RPBE": -0.05, "rev-vdW-DF2": -0.37, "HSE06": -0.22}, {"member": "1.5 per nm², or 2/5 for each (1×1) cell of the unreconstructed face", "note": "The added atoms lie on the surface, and break none of its back bonds. Still whole: 2 of the 2 HCl.", "r²SCAN+rVV10": -0.43, "RPBE": -0.01, "rev-vdW-DF2": -0.37, "HSE06": -0.2}, {"member": "3.1 per nm², or 4/5 for each (1×1) cell of the unreconstructed face", "note": "The added atoms lie on the surface, and break none of its back bonds. Still whole: 4 of the 4 HCl.", "r²SCAN+rVV10": -0.46, "RPBE": 0.0, "rev-vdW-DF2": -0.4, "HSE06": -0.2}, {"member": "4.6 per nm², or 6/5 for each (1×1) cell of the unreconstructed face", "note": "The added atoms lie on the surface, and break none of its back bonds. Still whole: 6 of the 6 HCl.", "r²SCAN+rVV10": -0.45, "RPBE": -0.02, "rev-vdW-DF2": -0.4, "HSE06": -0.21}, {"member": "6.1 per nm², or 8/5 for each (1×1) cell of the unreconstructed face", "note": "The added atoms lie on the surface, and break none of its back bonds. Still whole: 5 of the 8 HCl. Formed, and still on the surface: 1 H₂O (1 bonded to an atom of the surface) and 1 H₃O⁺.", "r²SCAN+rVV10": -0.42, "RPBE": -0.01, "rev-vdW-DF2": -0.38, "HSE06": -0.19}], "agreement": {"margin": 0.03, "all methods": {"on_each_member's_sign": {"agree": 1, "disagree": 0, "too_close_to_tell": 4}, "on_each_pair's_order": {"agree": 0, "disagree": 1, "too_close_to_tell": 9}}, "RPBE against r²SCAN+rVV10": {"on_each_member's_sign": {"agree": 1, "disagree": 0, "too_close_to_tell": 4}, "on_each_pair's_order": {"agree": 0, "disagree": 1, "too_close_to_tell": 9}, "mean_difference": 0.414, "mean_absolute_difference_as_percent_of_the_mean_size": 95.8, "mean_absolute_difference_in_changes_between_members_as_percent_of_their_mean_size": 160.0}, "rev-vdW-DF2 against r²SCAN+rVV10": {"on_each_member's_sign": {"agree": 5, "disagree": 0}, "on_each_pair's_order": {"agree": 0, "disagree": 0, "too_close_to_tell": 10}, "mean_difference": 0.048, "mean_absolute_difference_as_percent_of_the_mean_size": 11.1, "mean_absolute_difference_in_changes_between_members_as_percent_of_their_mean_size": 53.3}, "HSE06 against r²SCAN+rVV10": {"on_each_member's_sign": {"agree": 5, "disagree": 0}, "on_each_pair's_order": {"agree": 0, "disagree": 0, "too_close_to_tell": 10}, "mean_difference": 0.228, "mean_absolute_difference_as_percent_of_the_mean_size": 52.8, "mean_absolute_difference_in_changes_between_members_as_percent_of_their_mean_size": 113.3}}}, {"quantity": "the rise of the vacuum level over the slab's inside, in eV", "methods_and_checks": ["r²SCAN+rVV10, on the lowest structures that a search on learned potentials and DFT's relaxations found. A mean or a change counts from the starting surface. RPBE, rev-vdW-DF2 and HSE06 are single points on the r²SCAN+rVV10 structures and lattice, and of those only rev-vdW-DF2 has dispersion. The cell keeps the untreated lattice, so a modified layer can be strained. Energies have no zero-point, thermal or spin–orbit terms, and none is a barrier. These values haven't been checked against measurements."], "members": [{"member": "0.8 per nm², or 1/5 for each (1×1) cell of the unreconstructed face", "r²SCAN+rVV10": 0.15, "RPBE": 0.16, "rev-vdW-DF2": 0.14, "HSE06": 0.15}, {"member": "1.5 per nm², or 2/5 for each (1×1) cell of the unreconstructed face", "r²SCAN+rVV10": 0.05, "RPBE": 0.07, "rev-vdW-DF2": 0.04, "HSE06": 0.04}, {"member": "3.1 per nm², or 4/5 for each (1×1) cell of the unreconstructed face", "r²SCAN+rVV10": 0.15, "RPBE": 0.18, "rev-vdW-DF2": 0.13, "HSE06": 0.14}, {"member": "4.6 per nm², or 6/5 for each (1×1) cell of the unreconstructed face", "r²SCAN+rVV10": 0.31, "RPBE": 0.35, "rev-vdW-DF2": 0.29, "HSE06": 0.3}, {"member": "6.1 per nm², or 8/5 for each (1×1) cell of the unreconstructed face", "r²SCAN+rVV10": 0.72, "RPBE": 0.76, "rev-vdW-DF2": 0.69, "HSE06": 0.73}], "agreement": {"margin": 0.03, "all methods": {"on_each_member's_sign": {"agree": 5, "disagree": 0}, "on_each_pair's_order": {"agree": 9, "disagree": 0, "too_close_to_tell": 1}}, "RPBE against r²SCAN+rVV10": {"on_each_member's_sign": {"agree": 5, "disagree": 0}, "on_each_pair's_order": {"agree": 9, "disagree": 0, "too_close_to_tell": 1}, "mean_difference": 0.028, "mean_absolute_difference_as_percent_of_the_mean_size": 10.1, "mean_absolute_difference_in_changes_between_members_as_percent_of_their_mean_size": 5.3}, "rev-vdW-DF2 against r²SCAN+rVV10": {"on_each_member's_sign": {"agree": 5, "disagree": 0}, "on_each_pair's_order": {"agree": 9, "disagree": 0, "too_close_to_tell": 1}, "mean_difference": -0.018, "mean_absolute_difference_as_percent_of_the_mean_size": 6.5, "mean_absolute_difference_in_changes_between_members_as_percent_of_their_mean_size": 3.3}, "HSE06 against r²SCAN+rVV10": {"on_each_member's_sign": {"agree": 5, "disagree": 0}, "on_each_pair's_order": {"agree": 9, "disagree": 0, "too_close_to_tell": 1}, "mean_difference": -0.004, "mean_absolute_difference_as_percent_of_the_mean_size": 2.9, "mean_absolute_difference_in_changes_between_members_as_percent_of_their_mean_size": 3.3}}}, {"quantity": "the energy to take off H₂O(g), in eV", "methods_and_checks": ["r²SCAN+rVV10. Each value is one local removal from the lowest structure that a search found, with ligands from within 5 Å. What stays behind was only relaxed, so a value is an upper bound, and can jump by several eV between members with the atom that was within reach and how well its hole heals. All the methods share those structures, so their agreement doesn't make such a jump a trend in etching. None has been checked against a measurement. RPBE, rev-vdW-DF2 and HSE06 are single points on the r²SCAN+rVV10 structures and lattice, and of those only rev-vdW-DF2 has dispersion. The cell keeps the untreated lattice, so a modified layer can be strained. Energies have no zero-point, thermal or spin–orbit terms, and none is a barrier."], "members": [{"member": "0.8 per nm², or 1/5 for each (1×1) cell of the unreconstructed face", "note": "Bonds cut: 1 Si–O and 1 Cl–H. It had 1 of its 2 ligands, and took 1 from other atoms.", "r²SCAN+rVV10": 0.92, "RPBE": 0.62, "rev-vdW-DF2": 0.88, "HSE06": 0.8}, {"member": "1.5 per nm², or 2/5 for each (1×1) cell of the unreconstructed face", "note": "Bonds cut: 1 Si–O and 1 Cl–H. It had 1 of its 2 ligands, and took 1 from other atoms.", "r²SCAN+rVV10": 1.05, "RPBE": 0.68, "rev-vdW-DF2": 1.01, "HSE06": 0.88}, {"member": "3.1 per nm², or 4/5 for each (1×1) cell of the unreconstructed face", "note": "Bonds cut: 1 Si–O and 1 Cl–H. It had 1 of its 2 ligands, and took 1 from other atoms.", "r²SCAN+rVV10": 0.99, "RPBE": 0.61, "rev-vdW-DF2": 0.93, "HSE06": 0.8}, {"member": "4.6 per nm², or 6/5 for each (1×1) cell of the unreconstructed face", "note": "Bonds cut: 1 Si–O and 1 Cl–H. It had 1 of its 2 ligands, and took 1 from other atoms.", "r²SCAN+rVV10": 1.04, "RPBE": 0.75, "rev-vdW-DF2": 1.0, "HSE06": 0.89}, {"member": "6.1 per nm², or 8/5 for each (1×1) cell of the unreconstructed face", "note": "Bonds cut: 1 Si–O and 1 Cl–H. It had 1 of its 2 ligands, and took 1 from other atoms.", "r²SCAN+rVV10": 0.99, "RPBE": 0.46, "rev-vdW-DF2": 0.92, "HSE06": 0.73}], "agreement": {"margin": 0.03, "all methods": {"on_each_member's_sign": {"agree": 5, "disagree": 0}, "on_each_pair's_order": {"agree": 6, "disagree": 1, "too_close_to_tell": 3}}, "RPBE against r²SCAN+rVV10": {"on_each_member's_sign": {"agree": 5, "disagree": 0}, "on_each_pair's_order": {"agree": 6, "disagree": 1, "too_close_to_tell": 3}, "mean_difference": -0.374, "mean_absolute_difference_as_percent_of_the_mean_size": 37.5, "mean_absolute_difference_in_changes_between_members_as_percent_of_their_mean_size": 180.6}, "rev-vdW-DF2 against r²SCAN+rVV10": {"on_each_member's_sign": {"agree": 5, "disagree": 0}, "on_each_pair's_order": {"agree": 8, "disagree": 0, "too_close_to_tell": 2}, "mean_difference": -0.05, "mean_absolute_difference_as_percent_of_the_mean_size": 5.0, "mean_absolute_difference_in_changes_between_members_as_percent_of_their_mean_size": 25.8}, "HSE06 against r²SCAN+rVV10": {"on_each_member's_sign": {"agree": 5, "disagree": 0}, "on_each_pair's_order": {"agree": 6, "disagree": 1, "too_close_to_tell": 3}, "mean_difference": -0.178, "mean_absolute_difference_as_percent_of_the_mean_size": 17.8, "mean_absolute_difference_in_changes_between_members_as_percent_of_their_mean_size": 103.2}}}, {"quantity": "the mean energy of HCl(g) → HCl(surface, split or whole), with the RPA, in eV", "methods_and_checks": ["r²SCAN+rVV10, as for the other mean energy. The RPA is exact exchange and the random-phase approximation's correlation on PBEsol's orbitals, in the DFT code, as single points without spin on the r²SCAN+rVV10 structures, and rSE adds renormalised single excitations. The slabs have one shifted k-point, or 2×2 where that needed a large correction, and 10 Å or more of vacuum, and the response a cutoff of 200 eV, with the DFT code's own corrections for the mesh and that cutoff. A 2×2 mesh moved three such energies by at most 2%, and six with large corrections by 1 to 22% (about 0.02 eV at most). 400 eV moved three on Si(100) by about 1%. These values haven't been checked against measurements."], "members": [{"member": "0.8 per nm², or 1/5 for each (1×1) cell of the unreconstructed face", "r²SCAN+rVV10": -0.4, "RPA": -0.21, "RPA+rSE": -0.3}, {"member": "1.5 per nm², or 2/5 for each (1×1) cell of the unreconstructed face", "r²SCAN+rVV10": -0.43, "RPA": -0.23, "RPA+rSE": -0.32}, {"member": "3.1 per nm², or 4/5 for each (1×1) cell of the unreconstructed face", "r²SCAN+rVV10": -0.46, "RPA": -0.27, "RPA+rSE": -0.36}, {"member": "4.6 per nm², or 6/5 for each (1×1) cell of the unreconstructed face", "r²SCAN+rVV10": -0.45, "RPA": -0.28, "RPA+rSE": -0.37}, {"member": "6.1 per nm², or 8/5 for each (1×1) cell of the unreconstructed face", "r²SCAN+rVV10": -0.42, "RPA": -0.22, "RPA+rSE": -0.31}], "agreement": {"margin": 0.03, "all methods": {"on_each_member's_sign": {"agree": 5, "disagree": 0}, "on_each_pair's_order": {"agree": 3, "disagree": 0, "too_close_to_tell": 7}}, "RPA against r²SCAN+rVV10": {"on_each_member's_sign": {"agree": 5, "disagree": 0}, "on_each_pair's_order": {"agree": 3, "disagree": 0, "too_close_to_tell": 7}, "mean_difference": 0.19, "mean_absolute_difference_as_percent_of_the_mean_size": 44.0, "mean_absolute_difference_in_changes_between_members_as_percent_of_their_mean_size": 46.7}, "RPA+rSE against r²SCAN+rVV10": {"on_each_member's_sign": {"agree": 5, "disagree": 0}, "on_each_pair's_order": {"agree": 3, "disagree": 0, "too_close_to_tell": 7}, "mean_difference": 0.1, "mean_absolute_difference_as_percent_of_the_mean_size": 23.1, "mean_absolute_difference_in_changes_between_members_as_percent_of_their_mean_size": 46.7}}}]}